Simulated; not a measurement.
{"subject": "Segregation of P to the Σ9 (114)[1-10] symmetric tilt boundary of Cu (fcc)", "series": ["Guests at the Σ9 (114)[1-10] symmetric tilt boundary of Cu (fcc), in which the guest changes", "P at the grain boundaries of Cu (fcc), in which the boundary changes", "P at the Σ9 (114)[1-10] symmetric tilt boundary of fcc metals, in which the host changes"], "method": "Plane-wave PAW r²SCAN, at a cutoff of 450 eV, with no spin–orbit coupling, zero-point energy or entropy. The periodic cell has 216 sites and one guest for every 1.08 nm² of the boundary, 10.1 Å from its images. Its size is fixed, and its second boundary, whose atoms are held, is 11.5 Å away. The learned potential PET-MAD proposed forms at the boundary from 66 starts. r²SCAN relaxed 8 of those forms, mostly the likeliest to be lowest. The perfect crystal, in a cell of 108 sites, was searched likewise. The starts had the guest both on sites and in holes, and an atom that it replaces goes to the perfect crystal. A guest beside a vacancy wasn't tried, and a large one may lie lower there. Relaxations ran to 0.015 eV/Å, looser than the program's default, on 4 k-points with a Gaussian smearing of 0.25 eV. Each energy is a single point on 24 k-points, at a smearing of 0.15 eV, with a search for lower electronic states, extrapolated to no smearing. In those the program solves a few k-points and interpolates to the rest, which isn't its default, and the search's trials take a coarser mesh. The other cells' meshes are about as dense. The other methods are such single points on r²SCAN's lowest structures, scaled to their own volume of Cu: PBEsol (360 eV, lengths × 0.9964) and RPBE (360 eV, lengths × 1.0269). Neighbours are an element's atoms up to 1.25 times as far as its nearest. A segregation energy is a form's energy less that of the guest's lowest form in the perfect crystal, so a negative one means that the boundary binds it. Whether the guest would dissolve or precipitate isn't tested.", "known_errors": "In our tests on 14 cases in metals, twice the area moved the lowest segregation energy by 0.04 eV on average (6% of the mean size, and at most 0.20 eV), and the change in the work of separation by 0.05 eV on average (5% of the mean size, and at most 0.39 eV). Harder searches on other potentials found a form over 0.05 eV lower, in the bulk or at the boundary, in none of 40 random cases, and on the faces in 1 of 40.", "lab_check": "This sort missed its lab check, of segregation energies in metals. Differences between guests' enthalpies in one metal were off by 0.43 eV, or 139% of their measured size. The median of three of our higher-energy boundaries stood for a polycrystal. Ours is the lowest site's energy at 0 K, while a measurement is made hot, and averages over many sites.", "clean_boundary": {"method": "r²SCAN", "crystal": "fcc", "sigma": 9, "disorientation_deg": 38.94, "energy_J_m2": 0.664, "excess_volume_A": 0.12, "work_of_separation_J_m2": 3.12, "roomiest_hole_radius_A": 1.9, "roomiest_hole_radius_in_the_bulk_A": 1.79, "repeat_in_coincidence_cells": 1, "found_by": "A search of 12,279 trials on interatomic potentials, ranked by the learned PET-MAD, varied the grains' slide, the boundary's number of atoms and its repeat, at the crystal's composition. r²SCAN relaxed the lowest candidates, and this is the lowest of those that ended soundly, or the simplest that ties with it."}, "in_the_perfect_crystal": [{"form": "in place of Cu", "r²SCAN": {"site_without_the_guest": {"neighbours": "12 Cu at a mean 2.53 Å", "Voronoi_volume_A3": 11.4}, "guest_to_neighbours_A": {"Cu": [2.53, 2.53, 2.53, 2.53, 2.53, 2.53, 2.53, 2.53, 2.53, 2.53, 2.53, 2.53]}, "guest_Voronoi_volume_A3": 11.4, "largest_move_of_the_host_A": 0.03, "guest_Bader_charge_e": -0.57}}], "at_the_boundary": [{"form": "in place of Cu, 0.6 Å from the plane", "such_places_per_nm2": 7.37, "r²SCAN": {"site_without_the_guest": {"neighbours": "11 Cu at a mean 2.51 Å", "Voronoi_volume_A3": 11.6}, "guest_to_neighbours_A": {"Cu": [2.37, 2.37, 2.41, 2.42, 2.44, 2.44, 2.53, 2.53, 2.55, 2.55, 2.85]}, "guest_Voronoi_volume_A3": 11.3, "largest_move_of_the_host_A": 0.11, "guest_Bader_charge_e": -0.55, "segregation_energy_eV": -0.38}}, {"form": "in place of Cu, 1.6 Å from the plane (the tightest site)", "such_places_per_nm2": 7.37, "r²SCAN": {"site_without_the_guest": {"neighbours": "12 Cu at a mean 2.52 Å", "Voronoi_volume_A3": 11.3}, "guest_to_neighbours_A": {"Cu": [2.4, 2.4, 2.45, 2.46, 2.47, 2.47, 2.51, 2.51, 2.55, 2.55, 2.69, 2.83]}, "guest_Voronoi_volume_A3": 11.2, "largest_move_of_the_host_A": 0.11, "guest_Bader_charge_e": -0.58, "segregation_energy_eV": -0.25}}, {"form": "in place of Cu, on the plane", "such_places_per_nm2": 7.37, "r²SCAN": {"site_without_the_guest": {"neighbours": "12 Cu at a mean 2.54 Å", "Voronoi_volume_A3": 11.5}, "guest_to_neighbours_A": {"Cu": [2.41, 2.41, 2.41, 2.41, 2.48, 2.49, 2.55, 2.55, 2.65, 2.66, 2.71, 2.71]}, "guest_Voronoi_volume_A3": 11.4, "largest_move_of_the_host_A": 0.07, "guest_Bader_charge_e": -0.58, "segregation_energy_eV": -0.22}}, {"form": "in place of Cu, 2.1 Å from the plane", "such_places_per_nm2": 7.37, "r²SCAN": {"site_without_the_guest": {"neighbours": "11 Cu at a mean 2.50 Å", "Voronoi_volume_A3": 11.5}, "guest_to_neighbours_A": {"Cu": [2.39, 2.42, 2.43, 2.47, 2.48, 2.48, 2.48, 2.53, 2.53, 2.54, 2.54]}, "guest_Voronoi_volume_A3": 11.3, "largest_move_of_the_host_A": 0.05, "guest_Bader_charge_e": -0.54, "segregation_energy_eV": -0.2}}, {"form": "in place of Cu, 3.0 Å from the plane", "such_places_per_nm2": 7.37, "r²SCAN": {"site_without_the_guest": {"neighbours": "11 Cu at a mean 2.49 Å", "Voronoi_volume_A3": 11.4}, "guest_to_neighbours_A": {"Cu": [2.43, 2.44, 2.44, 2.45, 2.47, 2.48, 2.48, 2.48, 2.48, 2.54, 2.55]}, "guest_Voronoi_volume_A3": 11.2, "largest_move_of_the_host_A": 0.04, "guest_Bader_charge_e": -0.55, "segregation_energy_eV": -0.2}}, {"form": "in place of Cu, 1.0 Å from the plane", "such_places_per_nm2": 7.37, "r²SCAN": {"site_without_the_guest": {"neighbours": "12 Cu at a mean 2.55 Å", "Voronoi_volume_A3": 11.6}, "guest_to_neighbours_A": {"Cu": [2.37, 2.39, 2.39, 2.46, 2.47, 2.54, 2.54, 2.65, 2.65, 2.7, 2.7, 2.74]}, "guest_Voronoi_volume_A3": 11.6, "largest_move_of_the_host_A": 0.07, "guest_Bader_charge_e": -0.56, "segregation_energy_eV": -0.16}}, {"form": "in place of Cu, 2.0 Å from the plane (the roomiest site)", "such_places_per_nm2": 7.37, "r²SCAN": {"site_without_the_guest": {"neighbours": "13 Cu at a mean 2.64 Å", "Voronoi_volume_A3": 12.6}, "guest_to_neighbours_A": {"Cu": [2.49, 2.49, 2.56, 2.56, 2.61, 2.61, 2.62, 2.63, 2.68, 2.76, 2.76, 2.83, 2.84]}, "guest_Voronoi_volume_A3": 12.7, "largest_move_of_the_host_A": 0.05, "guest_Bader_charge_e": -0.54, "segregation_energy_eV": 0.17}}], "lowest_form": {"segregation_energy_eV": {"r²SCAN": -0.38, "PBEsol": -0.37, "RPBE": -0.32}, "agreement": "The methods agree on the sign. In r²SCAN, PBEsol and RPBE the boundary binds the guest. They span 0.06 eV, or 16% of the largest."}, "cohesion": {"method": "The cell is parted at the weakest cut that was found for the clean boundary (others may be as weak) by 13 Å of vacuum, with a dipole correction, and relaxed. The change in the work of separation is the guest's energy on the faces less that in its lowest form at the boundary (Rice and Wang's measure), so a positive one strengthens it and a negative one embrittles it. This is ideal brittle parting, with no plasticity, and it matters only as far as the guest gathers there. r²SCAN relaxed 4 of the potential's forms on the faces.", "lab_check": "This sort passed its lab check, of the sign of a guest's effect on cohesion in metals. Most of those measurements are loose, and the size of the change is unchecked.", "doubts": ["Some of these results are doubtful; see the notes after them."], "with_the_guest_in_its_lowest_form_on_or_just_under_either_face": {"form": "added, 0.9 Å beyond the outermost plane of a face", "r²SCAN": {"guest_to_neighbours_A": {"Cu": [2.23, 2.23, 2.25, 2.25]}, "largest_move_of_the_host_A": 0.11, "guest_Bader_charge_e": -0.45, "change_in_work_function_eV": 0.31, "segregation_energy_eV": -1.26}, "change_in_work_of_separation_eV_per_guest": {"r²SCAN": -0.88, "PBEsol": -0.66, "RPBE": -0.78}, "at_this_coverage": {"r²SCAN": {"J_m2": -0.13, "percent_of_the_clean_work": -4.2}}, "agreement": "The methods agree on the sign. In r²SCAN, PBEsol and RPBE it lowers the work of separation of the boundary. They span 0.22 eV, or 25% of the largest."}, "with_the_guest_left_where_that_cut_finds_it": {"form": "in place of Cu, 0.5 Å beneath the outermost plane of a face, though open to the vacuum", "r²SCAN": {"site_without_the_guest": {"neighbours": "8 Cu at a mean 2.53 Å"}, "guest_to_neighbours_A": {"Cu": [2.38, 2.45, 2.46, 2.47, 2.56, 2.57, 2.57, 2.58]}, "largest_move_of_the_host_A": 0.08, "guest_Bader_charge_e": -0.58, "change_in_work_function_eV": 0.0, "segregation_energy_eV": -0.98}, "change_in_work_of_separation_eV_per_guest": {"r²SCAN": -0.6, "PBEsol": -0.49, "RPBE": -0.41}, "at_this_coverage": {"r²SCAN": {"J_m2": -0.09, "percent_of_the_clean_work": -2.8}}, "agreement": "The methods agree on the sign. In r²SCAN, PBEsol and RPBE it lowers the work of this parting, which isn't the easiest. They span 0.19 eV, or 32% of the largest."}, "notes_on_the_results": {"doubts": ["Relaxed again without the guest, the host of the lowest form on the faces ends in another form, 0.17 eV below the clean parted cell in r²SCAN. The guest's energies there count from that host. If it takes that form only once the guest has gone, they're too high by as much."]}}, "structure": {"about": "The lowest form at the boundary, relaxed in r²SCAN, in Å, from the guest outwards. The boundary is normal to z.", "cell": [[10.113, 0.0, 0.0], [5.057, 10.727, 0.0], [0.0, 0.0, 22.992]], "atoms": "P 0.00 0.00 0.00; Cu -1.25 -1.23 1.60; Cu 1.25 -1.23 1.60; Cu 0.00 1.88 -1.50; Cu 0.00 -0.38 -2.39; Cu -1.26 1.98 0.66; Cu 1.27 1.98 0.66; Cu -1.27 -1.95 -0.99; Cu 1.28 -1.95 -0.99; Cu -2.55 0.01 -0.03; Cu 2.55 0.01 -0.03; Cu 0.00 0.85 2.72; Cu 0.00 -3.37 0.55; Cu -2.55 1.92 -1.56; Cu 2.56 1.92 -1.56; Cu -2.55 -0.37 -2.45; Cu 2.56 -0.37 -2.45; Cu -2.54 0.83 2.64; Cu 2.55 0.83 2.65; Cu 0.00 -1.52 3.76; Cu 0.00 3.42 2.19; Cu -1.26 1.40 -3.61; Cu 1.26 1.40 -3.62; Cu 0.01 4.06 -0.40; Cu 0.00 -2.81 -2.97; Cu -2.53 -3.32 0.57; Cu 2.54 -3.32 0.57; Cu -3.79 -1.28 1.61; Cu 3.79 -1.28 1.62; Cu -3.79 2.03 0.64; Cu 3.80 2.03 0.64; Cu -3.79 -1.95 -0.99; Cu 3.80 -1.95 -0.99; Cu -1.26 -3.42 2.73; Cu 1.27 -3.42 2.73; Cu -1.25 -1.07 -4.43; Cu 1.26 -1.07 -4.43; Cu -1.25 3.81 -2.54; Cu 1.26 3.81 -2.54; Cu -2.52 -1.52 3.75; Cu 2.52 -1.52 3.75; Cu -2.52 3.41 2.18; Cu 2.52 3.41 2.18; Cu -2.51 4.06 -0.40; Cu 2.53 4.06 -0.40; Cu -2.52 -2.80 -2.98; Cu 2.53 -2.80 -2.98; Cu -1.26 -4.55 -1.41; Cu 1.28 -4.55 -1.41; Cu 5.06 0.02 -0.01; Cu -1.27 2.57 4.19; Cu 1.27 2.57 4.19; Cu -1.27 0.27 4.92; Cu 1.27 0.27 4.93; Cu -3.79 1.41 -3.63; Cu 3.80 1.41 -3.63; Cu -5.05 -0.37 -2.43; Cu 5.06 1.92 -1.55; Cu -1.27 -5.35 1.21; Cu 1.28 -5.35 1.21; Cu 0.00 3.26 -4.65; Cu 0.00 0.71 -5.64; Cu 5.06 0.82 2.62; Cu -3.79 -3.44 2.75; Cu -3.80 -1.07 -4.46; Cu 3.80 -1.07 -4.46; Cu 3.80 3.84 -2.55; Cu -5.05 -3.33 0.56; Cu -3.79 -4.56 -1.41; Cu -3.79 2.57 4.19; Cu -2.52 3.26 -4.64; Cu 2.53 3.26 -4.64; Cu 3.80 2.57 4.19; Cu -3.79 0.27 4.91; Cu 3.80 0.27 4.91; Cu -2.52 0.71 -5.64; Cu 2.53 0.71 -5.64; Cu 0.00 -3.95 4.81; Cu 1.27 -3.38 -5.14; Cu -1.26 -3.38 -5.15; Cu 0.00 -5.09 -3.71; Cu -1.26 5.00 3.63; Cu 1.27 5.00 3.63; Cu 1.26 -2.10 5.85; Cu -1.26 -2.10 5.85; Cu -5.06 -1.53 3.76; Cu 5.06 3.43 2.19; Cu -5.05 -2.81 -2.98; Cu 5.06 4.08 -0.41; Cu -3.79 -5.34 1.21; Cu 0.00 1.99 6.36; Cu -2.52 -3.95 4.82; Cu 2.53 -3.95 4.82; Cu 0.00 -1.66 -6.58; Cu -2.53 -5.10 -3.70; Cu 2.54 -5.10 -3.70; Cu 0.00 -0.32 7.06; Cu 0.00 4.30 5.65; Cu 2.53 1.99 6.36; Cu -2.53 1.99 6.36; Cu -3.79 -3.38 -5.15; Cu 2.52 -1.66 -6.59; Cu 3.79 5.00 3.62; Cu -2.53 -1.66 -6.59; Cu 1.26 2.56 -6.67; Cu -1.26 2.57 -6.67; Cu 3.79 -2.10 5.85; Cu -3.79 -2.10 5.84; Cu 2.53 -0.32 7.06; Cu -2.53 -0.32 7.06; Cu -2.53 4.30 5.64; Cu 2.53 4.30 5.65; Cu 5.06 3.27 -4.65; Cu 5.06 0.71 -5.65; Cu -6.32 -3.44 2.75; Cu -1.26 5.03 -5.85; Cu 1.26 5.03 -5.85; Cu 6.32 3.84 -2.55; Cu 1.26 0.14 -7.73; Cu -1.26 0.14 -7.73; Cu -6.31 -4.56 -1.41; Cu -5.06 -3.95 4.82; Cu -5.05 -5.10 -3.70; Cu 3.79 2.57 -6.67; Cu -3.79 2.57 -6.67; Cu 0.00 -3.95 -7.32; Cu 0.00 -2.80 7.87; Cu -6.31 -5.34 1.21; Cu 5.06 1.99 6.35; Cu 1.26 -4.65 6.85; Cu -1.27 -4.65 6.85; Cu -5.06 -1.67 -6.60; Cu 3.79 5.04 -5.85; Cu 3.79 0.14 -7.74; Cu -3.79 0.14 -7.74; Cu -5.06 -0.32 7.06; Cu 2.52 -3.95 -7.32; Cu -2.53 -3.95 -7.32; Cu 5.06 4.31 5.64; Cu 1.26 3.71 7.79; Cu -1.27 3.71 7.79; Cu 2.52 -2.79 7.87; Cu -2.53 -2.79 7.87; Cu 1.26 1.41 8.52; Cu -1.27 1.41 8.53; Cu -6.32 -3.38 -5.15; Cu 6.33 5.00 3.62; Cu 0.00 4.34 -7.87; Cu 0.00 2.05 -8.75; Cu -3.79 -4.65 6.85; Cu 1.26 -1.02 9.07; Cu -1.27 -1.02 9.07; Cu 1.26 -2.21 -8.88; Cu -1.27 -2.21 -8.88; Cu 2.53 2.05 -8.75; Cu -2.53 4.34 -7.87; Cu 2.53 4.34 -7.87; Cu -2.53 2.05 -8.75; Cu 3.79 3.71 7.79; Cu 3.79 1.41 8.52; Cu -3.80 1.41 8.52; Cu -5.06 -3.96 -7.32; Cu -5.06 -2.79 7.87; Cu 0.00 -0.11 -9.88; Cu 3.79 -1.02 9.07; Cu -3.80 -1.02 9.07; Cu 3.79 -2.21 -8.88; Cu -3.80 -2.21 -8.88; Cu 6.32 5.04 -5.85; Cu 2.52 -0.11 -9.88; Cu -2.53 -0.11 -9.88; Cu 5.06 2.05 -8.75; Cu 5.06 4.34 -7.87; Cu 0.00 -5.22 8.94; Cu -6.32 -4.64 6.85; Cu 0.00 0.55 10.51; Cu 1.26 -4.82 -9.31; Cu -1.27 -4.82 -9.31; Cu 1.26 -3.31 9.95; Cu -1.27 -3.31 9.95; Cu 0.00 3.16 10.08; Cu 2.52 -5.22 8.94; Cu -2.53 -5.22 8.94; Cu 6.32 3.71 7.79; Cu 2.52 0.55 10.51; Cu -2.53 0.55 10.51; Cu 2.52 3.16 10.09; Cu -2.53 3.16 10.09; Cu 0.00 3.95 -10.29; Cu -5.06 -0.11 -9.88; Cu -3.80 -4.82 -9.31; Cu -3.80 -3.31 9.95; Cu 1.26 1.93 -10.93; Cu -1.27 1.93 -10.93; Cu 2.52 3.95 -10.29; Cu -2.53 3.95 -10.29; Cu 0.00 -3.43 -10.86; Cu -5.06 -5.22 8.94; Cu 1.26 -1.41 11.49; Cu -1.27 -1.41 11.49; Cu 2.52 -3.43 -10.86; Cu -2.53 -3.43 -10.86; Cu 5.05 0.55 10.51; Cu 5.05 3.16 10.09; Cu 3.79 1.93 -10.93; Cu -3.80 1.93 -10.93; Cu 5.05 3.95 -10.29; Cu 3.79 -1.41 11.49; Cu -3.80 -1.41 11.49; Cu -6.33 -4.82 -9.31; Cu -6.32 -3.31 9.95; Cu 1.26 5.25 11.08; Cu -1.27 5.25 11.08; Cu -5.06 -3.43 -10.86; Cu 3.79 5.25 11.08; Cu 6.32 5.25 11.08"}, "run_times": ["relaxations with the learned potential PET-MAD, which propose the guest's sites, 3 runs (108 to 216 atoms): 177 to 636 s each on 16 vCPUs (AMD EPYC, Intel Xeon).", "r²SCAN relaxation, 4 runs (108 to 109 atoms): 95 to 243 s each on 8 vCPUs (AMD EPYC).", "r²SCAN single point, with a search for lower electronic states, in the DFT code (108 atoms): 354 s on 16 vCPUs (AMD EPYC).", "r²SCAN single point, with a search for lower electronic states, in the DFT code, 3 runs (108 to 216 atoms): 32 to 85 s each on one H200.", "PBEsol stresses of the perfect crystal, for its lattice, in the DFT code (1 atoms): 4 s on 16 vCPUs (AMD EPYC).", "PBEsol single point, with a search for lower electronic states, in the DFT code, 2 runs (108 atoms): 319 to 472 s each on 8 vCPUs (AMD EPYC).", "RPBE stresses of the perfect crystal, for its lattice, in the DFT code (1 atoms): 5 s on 16 vCPUs (AMD EPYC).", "RPBE single point, with a search for lower electronic states, in the DFT code, 2 runs (108 atoms): 466 to 474 s each on 8 vCPUs (AMD EPYC).", "r²SCAN relaxation, 10 runs (216 to 217 atoms): 187 to 992 s each on 16 vCPUs (AMD EPYC, AMD EPYC 9755, Intel Xeon, Intel Xeon 6975P-C, Intel Xeon Platinum 8488C).", "r²SCAN relaxation, 6 runs (216 to 217 atoms): 13 to 18 s each on one H100.", "r²SCAN single point, with a search for lower electronic states, in the DFT code, 11 runs (216 to 217 atoms): 57 to 100 s each on one H100.", "PBEsol single point, with a search for lower electronic states, in the DFT code, 4 runs (216 to 217 atoms): 40 to 47 s each on one H100.", "PBEsol single point, with a search for lower electronic states, in the DFT code, 2 runs (216 atoms): 36 to 44 s each on one H200.", "RPBE single point, with a search for lower electronic states, in the DFT code, 4 runs (216 to 217 atoms): 38 to 54 s each on one H100.", "RPBE single point, with a search for lower electronic states, in the DFT code, 2 runs (216 atoms): 36 to 41 s each on one H200.", "r²SCAN relaxation (216 atoms): 21 s on one H200."]}